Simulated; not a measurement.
{"series": "Guests on sites of Ge at the intrinsic stacking fault on (1 1 1) in diamond-cubic Ge", "what_changes": "the guest", "about": "These values are gathered from the members' own records, and the series may have further members that aren't given here. A pair of members is compared in the methods that have both. The methods disagree on it if two put it in opposite orders, each by more than any stated margin, and it's otherwise too close to tell if one is within that margin. Signs are counted likewise. A percentage is null where the mean size is within the margin. Agreement between methods doesn't show that they're right.", "quantities": [{"quantity": "the segregation energy on the site nearest the fault's middle, in eV", "methods_and_checks": ["Each energy is against a site far from the fault, and is negative where the fault binds the guest. r²SCAN relaxed a member in VASP 6.6.1, with plane waves and PAW, and any other functional is a single point on that structure, scaled to its own volume but for HSE06, which had one k-point and adds r²SCAN's change from that to its mesh. No segregation energy has been checked against a measurement. Any checks and tests that are quoted were made in another program, our DFT code, on like cells. On 33 cases in semiconductors, the two programs' segregation energies differed on average by 0.005 eV (2%) in r²SCAN and 0.004 (2%) in HSE06, and at most by 0.04 of 1.5 eV."], "members": [{"member": "B on a site of Ge, at a charge of −1", "r2SCAN": 0.086, "HSE06": 0.074, "PBEsol": 0.075}, {"member": "B on a site of Ge, neutral, with its carrier, as in a heavily doped crystal", "note": "In HSE06 a structure had a closed gap at its one k-point.", "r2SCAN": 0.045, "HSE06": 0.03, "PBEsol": 0.039}, {"member": "C on a site of Ge, neutral", "r2SCAN": 0.039, "HSE06": 0.027, "PBEsol": 0.024}, {"member": "N on a site of Ge, at a charge of +1", "r2SCAN": -0.009, "HSE06": -0.026, "PBEsol": -0.018}, {"member": "N on a site of Ge, neutral, with its carrier, as in a heavily doped crystal", "note": "In HSE06 a structure had a closed gap at its one k-point.", "r2SCAN": -0.049, "HSE06": -0.061, "PBEsol": -0.055}, {"member": "O on a site of Ge, neutral", "r2SCAN": -0.135, "HSE06": -0.121, "PBEsol": -0.162}, {"member": "Al on a site of Ge, at a charge of −1", "r2SCAN": 0.003, "HSE06": 0.001, "PBEsol": 0.004}, {"member": "Al on a site of Ge, neutral, with its carrier, as in a heavily doped crystal", "note": "In HSE06 a structure had a closed gap at its one k-point.", "r2SCAN": -0.052, "HSE06": -0.058, "PBEsol": -0.046}, {"member": "Si on a site of Ge, neutral", "r2SCAN": 0.004, "HSE06": 0.003, "PBEsol": 0.001}, {"member": "P on a site of Ge, at a charge of +1", "r2SCAN": -0.024, "HSE06": -0.021, "PBEsol": -0.029}, {"member": "P on a site of Ge, neutral, with its carrier, as in a heavily doped crystal", "note": "In HSE06 a structure had a closed gap at its one k-point.", "r2SCAN": -0.041, "HSE06": -0.043, "PBEsol": -0.031}, {"member": "Ti on a site of Ge, neutral", "r2SCAN": -0.177, "HSE06": -0.149, "PBEsol": -0.201}, {"member": "V on a site of Ge, at a charge of +1", "note": "At some sites the cell has almost no gap, so a level is partly filled, and the guest needn't have the cell's charge.", "r2SCAN": -0.036, "HSE06": -0.048, "PBEsol": -0.029}, {"member": "Ga on a site of Ge, at a charge of −1", "r2SCAN": 0.022, "HSE06": 0.016, "PBEsol": 0.026}, {"member": "Ga on a site of Ge, neutral, with its carrier, as in a heavily doped crystal", "note": "In HSE06 a structure had a closed gap at its one k-point.", "r2SCAN": -0.035, "HSE06": -0.046, "PBEsol": -0.026}, {"member": "As on a site of Ge, at a charge of +1", "r2SCAN": -0.03, "HSE06": -0.026, "PBEsol": -0.032}, {"member": "As on a site of Ge, neutral, with its carrier, as in a heavily doped crystal", "note": "In HSE06 a structure had a closed gap at its one k-point.", "r2SCAN": -0.052, "HSE06": -0.053, "PBEsol": -0.033}, {"member": "Se on a site of Ge, neutral", "note": "The two farthest sites differ by 0.031 eV, or 10% of the largest energy near the fault, so the reference is that uncertain.", "r2SCAN": -0.306, "HSE06": -0.306, "PBEsol": -0.275}, {"member": "Zr on a site of Ge, neutral", "note": "The lowest form found isn't the same at every site, so a lower one may have been missed at some. Every method takes the structures that r²SCAN prefers. At one or more sites, PBEsol probably prefers another form, so from its own lowest structures its energies would differ.", "r2SCAN": -0.437, "HSE06": -0.435, "PBEsol": -0.469}, {"member": "In on a site of Ge, at a charge of −1", "r2SCAN": -0.035, "HSE06": -0.034, "PBEsol": -0.023}, {"member": "In on a site of Ge, neutral, with its carrier, as in a heavily doped crystal", "note": "In HSE06 a structure had a closed gap at its one k-point.", "r2SCAN": -0.101, "HSE06": -0.106, "PBEsol": -0.084}, {"member": "Sn on a site of Ge, neutral", "r2SCAN": -0.047, "HSE06": -0.043, "PBEsol": -0.041}, {"member": "Sb on a site of Ge, at a charge of +1", "r2SCAN": -0.068, "HSE06": -0.059, "PBEsol": -0.066}, {"member": "Sb on a site of Ge, neutral, with its carrier, as in a heavily doped crystal", "note": "In HSE06 a structure had a closed gap at its one k-point.", "r2SCAN": -0.073, "HSE06": -0.07, "PBEsol": -0.065}, {"member": "Te on a site of Ge, neutral", "note": "The two farthest sites differ by 0.055 eV, or 15% of the largest energy near the fault, so the reference is that uncertain. At some sites the cell has almost no gap, so a level is partly filled, and the guest needn't have the cell's charge. The lowest form found isn't the same at every site, so a lower one may have been missed at some.", "r2SCAN": -0.376, "HSE06": -0.39, "PBEsol": -0.314}, {"member": "Hf on a site of Ge, neutral", "r2SCAN": -0.221, "HSE06": -0.193, "PBEsol": -0.24}, {"member": "Tl on a site of Ge, at a charge of −1", "r2SCAN": -0.036, "HSE06": -0.034, "PBEsol": -0.022}, {"member": "Pb on a site of Ge, neutral", "r2SCAN": -0.058, "HSE06": -0.05, "PBEsol": -0.047}, {"member": "Bi on a site of Ge, at a charge of +1", "r2SCAN": -0.078, "HSE06": -0.067, "PBEsol": -0.072}, {"member": "Bi on a site of Ge, neutral, with its carrier, as in a heavily doped crystal", "note": "In HSE06 a structure had a closed gap at its one k-point.", "r2SCAN": -0.108, "HSE06": -0.106, "PBEsol": -0.077}], "agreement": {"margin": 0.01, "all methods": {"on_each_member's_sign": {"agree": 27, "disagree": 0, "too_close_to_tell": 3}, "on_each_pair's_order": {"agree": 367, "disagree": 0, "too_close_to_tell": 68}}, "HSE06 against r2SCAN": {"on_each_member's_sign": {"agree": 27, "disagree": 0, "too_close_to_tell": 3}, "on_each_pair's_order": {"agree": 380, "disagree": 0, "too_close_to_tell": 55}, "mean_difference": -0.0003, "mean_absolute_difference_as_percent_of_the_mean_size": 8.9, "mean_absolute_difference_in_changes_between_members_as_percent_of_their_mean_size": 10.4}, "PBEsol against r2SCAN": {"on_each_member's_sign": {"agree": 27, "disagree": 0, "too_close_to_tell": 3}, "on_each_pair's_order": {"agree": 382, "disagree": 0, "too_close_to_tell": 53}, "mean_difference": 0.00323, "mean_absolute_difference_as_percent_of_the_mean_size": 14.9, "mean_absolute_difference_in_changes_between_members_as_percent_of_their_mean_size": 17.2}}}, {"quantity": "the segregation energy on the next site, 2.9 Å from the fault's middle, in eV", "methods_and_checks": ["Each energy is against a site far from the fault, and is negative where the fault binds the guest. r²SCAN relaxed a member in VASP 6.6.1, with plane waves and PAW, and any other functional is a single point on that structure, scaled to its own volume but for HSE06, which had one k-point and adds r²SCAN's change from that to its mesh. No segregation energy has been checked against a measurement. Any checks and tests that are quoted were made in another program, our DFT code, on like cells. On 33 cases in semiconductors, the two programs' segregation energies differed on average by 0.005 eV (2%) in r²SCAN and 0.004 (2%) in HSE06, and at most by 0.04 of 1.5 eV."], "members": [{"member": "B on a site of Ge, at a charge of −1", "r2SCAN": 0.074, "HSE06": 0.065, "PBEsol": 0.067}, {"member": "B on a site of Ge, neutral, with its carrier, as in a heavily doped crystal", "note": "In HSE06 a structure had a closed gap at its one k-point.", "r2SCAN": 0.038, "HSE06": 0.026, "PBEsol": 0.035}, {"member": "C on a site of Ge, neutral", "r2SCAN": 0.062, "HSE06": 0.052, "PBEsol": 0.05}, {"member": "N on a site of Ge, at a charge of +1", "r2SCAN": 0.033, "HSE06": 0.024, "PBEsol": 0.024}, {"member": "N on a site of Ge, neutral, with its carrier, as in a heavily doped crystal", "note": "In HSE06 a structure had a closed gap at its one k-point.", "r2SCAN": 0.019, "HSE06": 0.009, "PBEsol": 0.009}, {"member": "O on a site of Ge, neutral", "r2SCAN": -0.023, "HSE06": -0.014, "PBEsol": -0.049}, {"member": "Al on a site of Ge, at a charge of −1", "r2SCAN": -0.003, "HSE06": -0.005, "PBEsol": -0.002}, {"member": "Al on a site of Ge, neutral, with its carrier, as in a heavily doped crystal", "note": "In HSE06 a structure had a closed gap at its one k-point.", "r2SCAN": -0.043, "HSE06": -0.048, "PBEsol": -0.038}, {"member": "Si on a site of Ge, neutral", "r2SCAN": 0.008, "HSE06": 0.007, "PBEsol": 0.006}, {"member": "P on a site of Ge, at a charge of +1", "r2SCAN": -0.003, "HSE06": -0.001, "PBEsol": -0.006}, {"member": "P on a site of Ge, neutral, with its carrier, as in a heavily doped crystal", "note": "In HSE06 a structure had a closed gap at its one k-point.", "r2SCAN": -0.02, "HSE06": -0.022, "PBEsol": -0.016}, {"member": "Ti on a site of Ge, neutral", "r2SCAN": -0.126, "HSE06": -0.11, "PBEsol": -0.15}, {"member": "V on a site of Ge, at a charge of +1", "note": "At some sites the cell has almost no gap, so a level is partly filled, and the guest needn't have the cell's charge.", "r2SCAN": -0.014, "HSE06": -0.025, "PBEsol": -0.012}, {"member": "Ga on a site of Ge, at a charge of −1", "r2SCAN": 0.007, "HSE06": 0.003, "PBEsol": 0.01}, {"member": "Ga on a site of Ge, neutral, with its carrier, as in a heavily doped crystal", "note": "In HSE06 a structure had a closed gap at its one k-point.", "r2SCAN": -0.035, "HSE06": -0.042, "PBEsol": -0.028}, {"member": "As on a site of Ge, at a charge of +1", "r2SCAN": -0.016, "HSE06": -0.012, "PBEsol": -0.017}, {"member": "As on a site of Ge, neutral, with its carrier, as in a heavily doped crystal", "note": "In HSE06 a structure had a closed gap at its one k-point.", "r2SCAN": -0.029, "HSE06": -0.029, "PBEsol": -0.023}, {"member": "Se on a site of Ge, neutral", "note": "The two farthest sites differ by 0.031 eV, or 10% of the largest energy near the fault, so the reference is that uncertain.", "r2SCAN": -0.057, "HSE06": -0.056, "PBEsol": -0.045}, {"member": "Zr on a site of Ge, neutral", "note": "The lowest form found isn't the same at every site, so a lower one may have been missed at some. Every method takes the structures that r²SCAN prefers. At one or more sites, PBEsol probably prefers another form, so from its own lowest structures its energies would differ.", "r2SCAN": -0.107, "HSE06": -0.112, "PBEsol": 0.128}, {"member": "In on a site of Ge, at a charge of −1", "r2SCAN": -0.027, "HSE06": -0.028, "PBEsol": -0.02}, {"member": "In on a site of Ge, neutral, with its carrier, as in a heavily doped crystal", "note": "In HSE06 a structure had a closed gap at its one k-point.", "r2SCAN": -0.072, "HSE06": -0.076, "PBEsol": -0.061}, {"member": "Sn on a site of Ge, neutral", "r2SCAN": -0.032, "HSE06": -0.029, "PBEsol": -0.027}, {"member": "Sb on a site of Ge, at a charge of +1", "r2SCAN": -0.044, "HSE06": -0.037, "PBEsol": -0.041}, {"member": "Sb on a site of Ge, neutral, with its carrier, as in a heavily doped crystal", "note": "In HSE06 a structure had a closed gap at its one k-point.", "r2SCAN": -0.05, "HSE06": -0.047, "PBEsol": -0.043}, {"member": "Te on a site of Ge, neutral", "note": "The two farthest sites differ by 0.055 eV, or 15% of the largest energy near the fault, so the reference is that uncertain. At some sites the cell has almost no gap, so a level is partly filled, and the guest needn't have the cell's charge. The lowest form found isn't the same at every site, so a lower one may have been missed at some.", "r2SCAN": -0.083, "HSE06": -0.078, "PBEsol": -0.075}, {"member": "Hf on a site of Ge, neutral", "r2SCAN": -0.155, "HSE06": -0.139, "PBEsol": -0.177}, {"member": "Tl on a site of Ge, at a charge of −1", "r2SCAN": -0.032, "HSE06": -0.032, "PBEsol": -0.023}, {"member": "Pb on a site of Ge, neutral", "r2SCAN": -0.043, "HSE06": -0.039, "PBEsol": -0.037}, {"member": "Bi on a site of Ge, at a charge of +1", "r2SCAN": -0.058, "HSE06": -0.049, "PBEsol": -0.053}, {"member": "Bi on a site of Ge, neutral, with its carrier, as in a heavily doped crystal", "note": "In HSE06 a structure had a closed gap at its one k-point.", "r2SCAN": -0.062, "HSE06": -0.058, "PBEsol": -0.053}], "agreement": {"margin": 0.01, "all methods": {"on_each_member's_sign": {"agree": 24, "disagree": 1, "too_close_to_tell": 5}, "on_each_pair's_order": {"agree": 319, "disagree": 35, "too_close_to_tell": 81}}, "HSE06 against r2SCAN": {"on_each_member's_sign": {"agree": 25, "disagree": 0, "too_close_to_tell": 5}, "on_each_pair's_order": {"agree": 366, "disagree": 0, "too_close_to_tell": 69}, "mean_difference": -0.0003, "mean_absolute_difference_as_percent_of_the_mean_size": 12.7, "mean_absolute_difference_in_changes_between_members_as_percent_of_their_mean_size": 15.0}, "PBEsol against r2SCAN": {"on_each_member's_sign": {"agree": 24, "disagree": 1, "too_close_to_tell": 5}, "on_each_pair's_order": {"agree": 340, "disagree": 30, "too_close_to_tell": 65}, "mean_difference": 0.00753, "mean_absolute_difference_as_percent_of_the_mean_size": 33.7, "mean_absolute_difference_in_changes_between_members_as_percent_of_their_mean_size": 45.9}}}]}